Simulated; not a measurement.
{"property": "local vibrational modes of a defect", "host": "bixbyite Y₂O₃", "formula": "Y2O3", "defect": "Al on a site of Y paired with Hf on a site of Y", "symbol": "Al_Y–Hf_Y", "charge": "-1", "space_group_of_the_host": "Ia-3", "series": ["Local modes of Al on a site of Y paired with another defect, in bixbyite Y₂O₃", "Local modes of Al_Y–Hf_Y in bixbyite Y₂O₃, by charge", "Local modes of Al_Y–Hf_Y(-1) across hosts"], "method": "Every value is calculated by DFT, and not measured, in the plane-wave PAW program VASP 6.6.1, and is in the meta-GGA r²SCAN unless it's under another method's name. The cell has 80 sites, on the lattice of r²SCAN in our DFT code, with one mean-value k-point, a cutoff of 500 eV and the PAW files Al, Hf_sv_GW, O_GW_new and Y_sv. Its charge has a uniform background, and its forces no correction for that. Each run began with a rough one in PBEsol, from neutral atoms, whose mismatch in charge can set off a BRMIX warning there. The form and spin that it starts from were the lowest at this charge in HSE06, in a search of many sites, shapes and spins in our DFT code, on an earlier build, in which this charge is stable for some Fermi levels. That leaves out states whose carrier spreads into the host's bands. Such a search misses a lower form in about 4% of cases. r²SCAN relaxed that start, and moved the light atom (Al#1) by ±0.02 Å along three axes. The other force constants began as the perfect supercell's in r²SCAN, with guessed springs for new bonds. Those that a local mode needs were then calculated, by further moves along it, until at least 95% of it lay along calculated moves. That analysis is by our own code. To compare methods, the screened hybrid HSE06 and the GGAs PBEsol and RPBE were each set to relax the defect in that cell, and to move it there along the highest of those modes, up to three (only the highest of a degenerate set), allowing for a small change in their shape. All keep that one lattice. Each method's own would change its values. There is no dispersion term, spin–orbit coupling, temperature or zero-point expansion of the lattice.", "lab_check": "For modes of heavier atoms, r²SCAN passed a check against 45 measured lines in semiconductors, with none in an oxide. It found no mode for one. Its harmonic values of the rest were 2.0% off on average and 9% at worst, and its changes between defects in one host were 8% off, with the right sign in 269 of the 270 that were over 3%. HSE06 was about 2% off, and PBEsol and RPBE 3 to 4% too low. Over both H and heavier atoms, 45 isotope shifts were 4.6% off. Most of the measured lines were read in abstracts, reviews and tables, and no mode in a gap of the host's bands was among them.", "known_error": "In 95 defects in oxides, nitrides and other crystals with wide gaps, a cell of about twice this size changed local modes by 0.5% on average and 2.6% at most, but for one that relaxed otherwise. A 2×2×2 k-mesh changed those of about 120 defects by 0.2% on average and 3% at most. Harder PAW files at 950 eV changed 115 defects' modes by 0.5% on average and 7% at most. Moving every atom changed three defects' by at most 0.2%. A mode near a band's edge can count as local in one cell and not in another, and one can be missed if it's weakly localised, above all in a gap, or if it lies mostly on a displaced neighbour. Under 1,000 cm⁻¹ HSE06's values, which come from its forces, are now and then rough. ", "definitions": "A local mode here lies outside the perfect crystal's phonon bands (over 1% above their top, or in a gap and 2.5% clear of them), and has at least 30% of its kinetic energy on the light atoms and their neighbours. The defect's other atoms may have modes of their own, which are given apart, and only where they were calculated and lie over 2% above the bands. The point group is that of the atoms within about 3 Å of the defect, to 0.05 Å. Modes that it makes degenerate are given as one, at their mean, since the cell's shape and its k-points can split them, and can lower the point group too. Wavenumbers are harmonic unless they're called anharmonic, and are for each element's commonest isotope. Whether a mode shows in infrared absorption or Raman scattering isn't calculated. A light atom's force constants and own wavenumbers are with every other atom held, along its three principal axes, and aren't lines of a spectrum. Its quartiles are those of the wavenumbers among which its kinetic energy along that axis is shared once all atoms move. Inside the host's bands these are rough, since they rest mostly on the perfect crystal's force constants, and are no sharp lines. A small v is a vacancy.", "notes": ["In the search this charge was not stable in r²SCAN, so it may not occur in equilibrium."], "structure_in_r²SCAN": {"shape": "One Al lies between the sites, with 2 O at 1.76 to 1.79 Å. One Hf lies on a 6-fold site of Y, with 6 O at 1.97 to 2.20 Å. A 6-fold site of Y is empty, 1.13 Å from the Al and 3.56 Å from the Hf. Those two atoms are 4.05 Å apart.", "point_group": "C1", "atoms_Å": {"Al#1": "0.000 0.000 0.000", "O#2": "0.716 0.358 -1.573", "O#3": "0.596 -1.553 0.649", "O#4": "-2.118 0.944 1.789", "Hf#5": "-3.280 -0.564 2.307"}, "largest_force_left_eV/Å": 0.007}, "electrons_in_r²SCAN": {"net_spin_μB": 0, "least_gap_within_one_spin_at_the_k_point_eV": 2.31, "energies_of_other_net_spins_above_it_unrelaxed_eV": {"2 μB": 1.68}}, "top_of_the_host's_phonon_bands_in_r²SCAN": "619 cm⁻¹, from the force constants of a perfect cell of 160 sites. Those lack the long-range field of the longest longitudinal optical waves, which may lie higher, or in a gap. Without that field a gap among the optical bands can also close, and a mode in it then isn't listed.", "local_modes": [{"r²SCAN_wavenumber_cm⁻¹": 743, "degeneracy": 1, "lies": "20% above the host's phonon bands", "motion": "It mainly stretches O#2–Al#1.", "shares_of_its_kinetic_energy": {"O#2": 0.61, "Al#1": 0.27, "O#3": 0.02}, "moves_for_a_longest_of_1": {"Al#1": "-0.13 -0.18 0.46", "O#2": "0.42 0.08 -0.90", "O#3": "-0.05 0.18 -0.08", "O#4": "-0.05 -0.03 0.02"}, "changes_of_bonds_with_those_moves": {"Al#1–O#2": 1.49, "Al#1–O#3": -0.48}, "direction_of_Al#1's_move": "26° from a ⟨100⟩ direction", "isotopes_in_r²SCAN": [{"change": "¹⁸O in place of ¹⁶O at O#2", "wavenumber_cm⁻¹": 719, "shift_cm⁻¹": -23.8}], "by_method_cm⁻¹": {"r²SCAN": 743, "HSE06": 735, "PBEsol": 695, "RPBE": 703}, "methods'_range_as_%_of_their_mean": 6.6}, {"r²SCAN_wavenumber_cm⁻¹": 686, "degeneracy": 1, "lies": "11% above the host's phonon bands", "motion": "It mainly stretches O#3–Al#1.", "shares_of_its_kinetic_energy": {"O#3": 0.59, "Al#1": 0.19, "O#2": 0.07}, "moves_for_a_longest_of_1": {"Al#1": "-0.16 0.41 -0.04", "O#2": "0.15 0.00 -0.30", "O#3": "0.30 -0.91 0.29", "O#4": "0.03 0.04 0.02"}, "changes_of_bonds_with_those_moves": {"Al#1–O#2": 0.27, "Al#1–O#3": 1.42}, "isotopes_in_r²SCAN": [{"change": "¹⁸O in place of ¹⁶O at O#3", "wavenumber_cm⁻¹": 663, "shift_cm⁻¹": -22.8}], "by_method_cm⁻¹": {"r²SCAN": 686, "HSE06": 682, "PBEsol": 641, "RPBE": 645}, "methods'_range_as_%_of_their_mean": 6.8}], "modes_above_the_bands_on_the_defect's_other_atoms": [{"r²SCAN_wavenumber_cm⁻¹": 732, "atom_with_the_largest_share": "O (66%), 2.9 Å from the nearest light atom, with Hf at 1.97 Å, Y at 2.20 Å, Y at 2.30 Å and O at 2.70 Å"}], "light_atoms_in_r²SCAN": [{"atom": "Al#1", "neighbours_Å": {"O#2": 1.765, "O#3": 1.785}, "angle_between_them_°": 111, "principal_axes": [{"axis": "-0.16 -0.57 0.80", "force_constant_eV/Å²": 23.5, "own_wavenumber_cm⁻¹": 487, "quartiles_cm⁻¹": [260, 330, 740]}, {"axis": "-0.49 0.75 0.44", "force_constant_eV/Å²": 13.5, "own_wavenumber_cm⁻¹": 369, "quartiles_cm⁻¹": [210, 260, 380]}, {"axis": "0.85 0.33 0.40", "force_constant_eV/Å²": 5.36, "own_wavenumber_cm⁻¹": 232, "quartiles_cm⁻¹": [180, 210, 270]}]}], "bonds_by_method_Å": {"mean from Al#1 to O#2 and O#3": {"r²SCAN": 1.775, "HSE06": 1.776, "PBEsol": 1.797, "RPBE": 1.802}}, "host_crystal": {"primitive_cell_Å": ["5.3045 5.3045 5.3045", "5.3045 -5.3045 -5.3045", "-5.3045 5.3045 -5.3045"], "supercell_matrices": {"80 sites": [[1, 0, 1], [0, 1, 1], [-1, -1, 0]]}}, "run_times": ["r²SCAN relaxation, force constants and local modes, in VASP, in the small cell (80 atoms): 3,316 s on 16 vCPUs (Intel Xeon).", "HSE06 relaxation and displacements, in VASP, in the small cell (80 atoms): 3,102 s on 32 vCPUs (Intel Xeon).", "PBEsol relaxation and displacements, in VASP, in the small cell (80 atoms): 766 s on 16 vCPUs (Intel Xeon).", "RPBE relaxation and displacements, in VASP, in the small cell (80 atoms): 871 s on 16 vCPUs (AMD EPYC).", "r²SCAN single point at another spin, in VASP, in the small cell (80 atoms): 250 s on 16 vCPUs (AMD EPYC)."]}